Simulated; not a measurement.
{"reaction": "Ti(N(CH3)2)4 + AlH3 → TiH(N(CH3)2)3 + AlH2(N(CH3)2)", "what": "Exchange of ligands in the gas: N(CH3)2 on Ti changes places with H on the Al of AlH3.", "about": "One reaction of two uncharged molecules in the gas. The first is a precursor for atomic layer or chemical vapour deposition, a fragment of one or the product of its earlier exchanges, and the other a co-reactant, etchant, by-product or radical that it may meet. Such reactions run where doses overlap, and are only analogues of those on a surface. The reaction was listed by rule, so the same pair may react faster in another way, and its molecules may never have been made. Each is taken as a monomer, though some, such as BH3 and many of Al's, dimerise. Formulas show which atoms are joined, and no multiple bonds.", "method": {"program": "PySCF 2.15.1, in Gaussian basis sets with density fitting. Elements beyond Kr have scalar-relativistic core potentials, and lighter ones no relativity.", "search": "The learned potential OrbMol-v2 searched each molecule's shapes, conformers and spins. It sought the path from random guesses with the bonds half made, and by drawing the free molecules together, and followed each saddle down on both sides. Isomers of one complex are taken to interconvert freely.", "structures": "The lowest few forms of each molecule and the lowest path's saddles were relaxed in ωB97X-D3(BJ), in def2-TZVP with def2-SVP on C and H. So were that path's intermediates, and the reactants' complex and the deepest one where the potential binds them by over 34 kJ/mol, in one whole spin. That functional also gave the harmonic vibrations (by finite differences), the dipoles, the Mayer bond orders and the Hirshfeld charges, whose free atoms are spherical, spin-restricted Hartree–Fock ones.", "energies": "Single points on those structures in def2-TZVPD, with no counterpoise correction. ωB97M-V is the main method, and each molecule has the spin that is lowest in it. Open shells are unrestricted, and so is a singlet saddle, pair's complex or molecule with a partly filled d shell, where ωB97X-D3(BJ) finds that lower. Those states were tested for stability only in that functional, from which the others start. The d⁰ molecules of Cr, Ru and Os were tested too, unless a doubt says otherwise, but are taken as open shells only where all four functionals prefer that by 8 kJ/mol or more, since exact exchange favours it. Other singlet molecules are restricted and untested. r²SCAN has no exact exchange, and usually puts barriers too low. Spin–orbit coupling is left out, but for the levels of free O, OH and halogen atoms, which are from separate first-order PBE0 runs in our DFT code.", "thermal_terms": "Ideal gases at 1 bar, of rigid rotors with unscaled harmonic vibrations, each in one conformer. The entropy of modes under about 100 cm⁻¹ is damped by Grimme's formula. All the methods share these terms.", "rates": "Transition-state theory from the free reactants over each saddle, with Eckart's tunnelling. That is in series with their meeting, as hard spheres 5 Å across, and with the products' parting, by detailed balance with such a meeting (or for a single product, with its falling apart at kT/h). They're forward rates, in the limit of high pressure, with any complex in a steady state. An error of 10 kJ/mol changes one eightfold at 300 °C. The shared entropies' error can be tenfold too, and isn't in the spread."}, "known_errors": ["Against measurements on small molecules, ωB97M-V missed three of our five marks. Its reaction enthalpies are off by 7 kJ/mol on average (8%) in 27 cases with no transition metal, which passed, and by 20 (24%) in 14 with one, which missed. Its 16 rates of abstraction are off threefold on average, which passed. Its 12 other rates are off twentyfold, and their changes between like cases by 106%, which missed. The worst are its only two of transition metals: Ti(NMe2)4 with NH3 is ten million times too slow, for no known reason, and Fe(CO)4 with H2, which changes spin, 20,000 times too fast. Its 20 activation energies are off by 7 kJ/mol (42%), which missed. In that order CCSD(T), which lacks that Ti case, is off by 6%, 16%, elevenfold, eightfold and 21%. Four more cases have no calculated rate. Nearly all the rates are of silanes and germanes, and none is of Mo, W, Ru, Rh or Ir, nor of an exchange between centres, a silylation, an addition to an oxo or a transfer of O.", "In 47 random cases with a rate, most of them small, a separate search from other random starts gave one over ten times higher in 1 (2%), by 300,000 times, and over ten times lower in 2.", "DFT refines only the potential's lowest saddle for a stage, unless that fails. "], "molecules": {"Ti(N(CH3)2)4": {"spin": "singlet", "reacting_bonds": ["Ti–N 1.90 Å, order 0.96"], "dipole_D": 0.0, "symmetry_number": 2}, "AlH3": {"spin": "singlet", "reacting_bonds": ["Al–H 1.59 Å, order 0.95"], "charges_e": ["Al +0.49"], "dipole_D": 0.0, "symmetry_number": 6}, "TiH(N(CH3)2)3": {"spin": "singlet", "reacting_bonds": ["Ti–H 1.73 Å, order 0.92"], "dipole_D": 1.98, "symmetry_number": 3}, "AlH2(N(CH3)2)": {"spin": "singlet", "reacting_bonds": ["Al–N 1.77 Å, order 1.20"], "charges_e": ["Al +0.49"], "dipole_D": 1.06, "symmetry_number": 2}}, "reaction_enthalpy_at_298_K_kJ_mol": {"ωB97M-V": -7.8, "PW6B95-D3(BJ)": -5.1, "PBE0-D3(BJ)": -0.2, "r²SCAN-D4": -1.5, "range": "7.6 kJ/mol, of values near zero", "signs": "too near zero to tell"}, "of_which_zero_point_kJ_mol": 7.7, "reaction_entropy_at_298_K_J_mol_K": 11.9, "ωB97M-V_reaction_free_energy_at_1_bar_kJ_mol": {"100 °C": -13.2, "200 °C": -16.0, "300 °C": -18.9, "400 °C": -22.0}, "paths": [{"whole_spin": "singlet", "tries": 100, "path": "The lowest found. A lower one may exist.", "stages": [{"no_barrier": "On the potential the free reactants can fall together into an intermediate with both the old and the new bonds with no barrier. ωB97X-D3(BJ) single points at 21 places on that approach, from +7 to -169 kJ/mol over those molecules in their lowest spins, show none over 4 kJ/mol, though one between two of them wouldn't show, and that functional and basis tend to bind more than ωB97M-V does."}, {"no_barrier": "On the potential the free products can fall together into an intermediate with both the old and the new bonds with no barrier. ωB97X-D3(BJ) single points at 25 places on that approach, from +6 to -166 kJ/mol over those molecules in their lowest spins, show none over 4 kJ/mol, though one between two of them wouldn't show, and that functional and basis tend to bind more than ωB97M-V does."}], "lowest_complexes_found": [{"what": "the products' complex", "enthalpy_over_the_free_reactants_at_298_K_kJ_mol": {"ωB97M-V": -152.6, "PW6B95-D3(BJ)": -147.8, "PBE0-D3(BJ)": -147.3, "r²SCAN-D4": -144.3, "range": "8.3 kJ/mol, 6% of their mean size", "signs": "agree"}, "entropy_at_298_K_J_mol_K": -186.4, "parting": ["Ti–N 2.22 Å, order 0.45", "Al–H 3.97 Å, order 0.00"], "forming": ["Ti–H 1.71 Å, order 0.97", "Al–N 1.91 Å, order 0.69"], "other_bonds_between_the_two": ["N–Al 1.93 Å, order 0.64"], "charge_on_the_first_reactants_atoms_e": 0.17}, {"what": "an intermediate with both the old and the new bonds", "enthalpy_over_the_free_reactants_at_298_K_kJ_mol": {"ωB97M-V": -137.1, "PW6B95-D3(BJ)": -144.5, "PBE0-D3(BJ)": -142.2, "r²SCAN-D4": -142.7, "range": "7.4 kJ/mol, 5% of their mean size", "signs": "agree"}, "entropy_at_298_K_J_mol_K": -175.3, "parting": ["Ti–N 2.12 Å, order 0.54", "Al–H 1.65 Å, order 0.64"], "forming": ["Ti–H 2.06 Å, order 0.29", "Al–N 1.92 Å, order 0.64"], "other_bonds_between_the_two": ["Ti–Al 2.87 Å, order 0.19"], "charge_on_the_first_reactants_atoms_e": 0.18}, {"what": "the reactants' complex", "enthalpy_over_the_free_reactants_at_298_K_kJ_mol": {"ωB97M-V": -134.8, "PW6B95-D3(BJ)": -140.1, "PBE0-D3(BJ)": -135.2, "r²SCAN-D4": -134.4, "range": "5.7 kJ/mol, 4% of their mean size", "signs": "agree"}, "entropy_at_298_K_J_mol_K": -174.8, "parting": ["Ti–N 2.07 Å, order 0.57", "Al–H 1.61 Å, order 0.88"], "forming": ["Ti–H 3.21 Å, order 0.07", "Al–N 1.99 Å, order 0.54"], "charge_on_the_first_reactants_atoms_e": 0.33}]}], "rates": {"no_saddle": "The methods enter only by the reaction's free energy, so their agreement says nothing of the rate's error.", "°C": [100, 200, 300, 400], "log10_rate_constant_cm3_per_molecule_and_s": {"ωB97M-V": [-9.4, -9.3, -9.3, -9.3], "PW6B95-D3(BJ)": [-9.4, -9.3, -9.3, -9.3], "PBE0-D3(BJ)": [-9.5, -9.4, -9.3, -9.3], "r²SCAN-D4": [-9.4, -9.4, -9.3, -9.3], "range": [0.1, 0.1, 0.0, 0.0]}, "ωB97M-V_log10_chance_per_collision": [0.0, 0.0, 0.0, 0.0], "ωB97M-V_limited_at_300_°C_by": "the reactants' meeting, so this is only a ceiling, and the need to line up can make the real rate far lower"}, "doubts": ["Some of these results are doubtful; see the notes after them."], "notes_on_the_results": {"doubts": ["At 100 °C and 1 bar a complex's free energy in ωB97M-V is 71 kJ/mol under both the free reactants' and the products'. So once collisions have cooled it the pair can be held there, and the products may come far more slowly than this rate, which counts only free reactants."]}, "run_times": ["search over shapes, conformers and spins, with the learned potential OrbMol-v2, 2 runs (29 to 37 atoms): 90 to 112 s each on 16 vCPUs (Intel Xeon).", "ωB97X-D3(BJ) relaxations and vibrations, and single points in four functionals, in PySCF, 2 runs (29 to 37 atoms): 2,161 to 5,897 s each on 16 vCPUs (AMD EPYC, Intel Xeon).", "search over shapes, conformers and spins, with the learned potential OrbMol-v2, 2 runs (4 to 12 atoms): 13 to 33 s each on 4 vCPUs (AMD EPYC, Intel Xeon).", "ωB97X-D3(BJ) relaxations and vibrations, and single points in four functionals, in PySCF, 2 runs (4 to 12 atoms): 15 to 282 s each on 4 vCPUs (AMD EPYC).", "search for a reaction's path, with the learned potential OrbMol-v2 (41 atoms): 2,597 s on 16 vCPUs (AMD EPYC).", "ωB97X-D3(BJ) single points along a path, in PySCF, 2 runs (41 atoms): 1,218 to 1,804 s each on 32 vCPUs (AMD EPYC, Intel Xeon).", "ωB97X-D3(BJ) relaxation of a complex, its vibrations, and single points in four functionals, in PySCF, 3 runs (41 atoms): 4,149 to 10,392 s each on 32 vCPUs (AMD EPYC, Intel Xeon)."]}